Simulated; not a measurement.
{"property": "energy of slip along a plane", "host": "NbP", "host_structure": "NbAs-type", "slip": "slip by [1 0 0] on (0 1 0)", "series": ["The slip by [1 0 0] on (0 1 0) in NbAs-type crystals", "Slip in NbAs-type NbP"], "definition": "It's the generalised stacking-fault energy: the excess over the perfect crystal, for each unit of area, as the crystal above a plane slips on that below. Its highest value is the unstable fault energy, and isn't a dislocation's Peierls barrier. On the straight path the atoms and the cell relax only along the normal. Its second half mirrors its first. On the free path they also relax sideways, at right angles to the vector. No atom relaxes along the vector, and the plane keeps its smallest cell, so a lower route may exist. This slip was chosen for its wide gap and short vector, and needn't be one that the crystal uses. Where the plane has unlike gaps between its layers of atoms, the curve is for one of them, which the structure shows.", "method": "r²SCAN, with plane waves and PAW, in a leaning periodic cell of 52 atoms with no vacuum, and one slip plane in its 22 Å. The learned potential PET-MAD mapped 143 shifts, up to 1.2 Å to either side of the straight path. Its lowest route gave the free path's starts. The plane waves faded out smoothly about a cutoff of 330 eV, with Gaussian smearing of 0.2 eV, and energies are taken to zero width. It was relaxed on 10×3×2 (generalised) k-points, and its energy is on 17×5×2 (generalised). The DFT code's search for lower electronic states ran on each final structure, on the coarser mesh, and included magnetic ones. PBEsol, RPBE and LDA repeated the highest points as single points on r²SCAN's structures, at 300, 300 and 300 eV. The structures were scaled by 0.992 for PBEsol, 1.006 for RPBE and 0.987 for LDA, which brings the pure host to that functional's own volume. There is no spin–orbit coupling, and no vibration or temperature. Neighbours are listed out to 3.10 Å, or to 1.22 times the nearest one's distance if that is more.", "known_errors": "The energy of slip hasn't been checked against measurements. Cells half as long again moved six curves' tops by 0.3% on average. A search on a wider grid, with about four times the points, found no lower unbroken path for any of 20 curves drawn at random.", "geometry_r2SCAN": {"vector_in_the_printed_cells_ang": [-3.34, 0.0, 0.0], "its_length_ang": 3.34, "gap_between_the_atomic_planes_ang": 1.67}, "straight_path": {"highest_energy_mJ_per_m2": {"r2SCAN": 2510, "PBEsol": 2689, "RPBE": 2336, "LDA": 2755}, "agreement": "The methods agree on the sign. They span 419, or 16% of their mean size.", "its_share_of_the_vector": 0.5, "steepest_slope_r2SCAN_GPa": 26.06, "curve_r2SCAN": {"share_of_the_vector": [0.083, 0.167, 0.25, 0.333, 0.417, 0.5], "energy_mJ_per_m2": [356, 1054, 1685, 2138, 2414, 2510], "restoring_stress_GPa": [22.0, 25.13, 19.4, 12.82, 6.47, 0.0], "expansion_along_the_normal_ang": [0.05, 0.16, 0.27, 0.36, 0.43, 0.46], "shortest_distance_across_the_plane_ang": ["P–Nb 2.42", "P–Nb 2.39", "Nb–P 2.39", "Nb–P 2.40", "Nb–P 2.40", "Nb–P 2.40"]}, "at_the_highest_point_r2SCAN": {"on_the_coarser_mesh_mJ_per_m2": 2505, "nearest_inequivalent_atoms": [{"element": "P", "height_ang": -1.16, "neighbours_ang": "1 Nb at 2.448, 2 Nb at 2.485, 2 Nb at 2.540", "bader_charge_e": -1.25}, {"element": "Nb", "height_ang": -1.13, "neighbours_ang": "1 P at 2.404, 2 P at 2.491, 2 P at 2.540", "bader_charge_e": 1.3}, {"element": "Nb", "height_ang": -1.06, "neighbours_ang": "1 P at 2.448, 2 P at 2.511, 1 P at 2.529", "bader_charge_e": 1.21}, {"element": "P", "height_ang": -1.05, "neighbours_ang": "1 Nb at 2.404, 2 Nb at 2.531, 1 Nb at 2.555", "bader_charge_e": -1.14}, {"element": "P", "height_ang": 1.08, "neighbours_ang": "1 Nb at 2.404, 2 Nb at 2.531, 1 Nb at 2.555", "bader_charge_e": -1.15}, {"element": "Nb", "height_ang": 1.16, "neighbours_ang": "1 P at 2.404, 2 P at 2.491, 2 P at 2.540", "bader_charge_e": 1.3}], "cell_ang": [[3.34, 0.0, 0.0], [0.0, 11.447, 0.0], [0.0, -5.724, 22.167]], "atoms_ang": ["Nb 1.670 5.723 0.841", "Nb 0.000 2.861 0.838", "P 1.670 10.498 0.838", "P 0.000 7.636 0.839", "Nb 0.000 -0.001 2.506", "Nb 1.670 8.585 2.510", "P 0.000 4.774 2.511", "P 1.670 1.912 2.507", "Nb 1.670 5.723 4.193", "Nb 0.000 2.861 4.186", "P 1.670 -0.949 4.175", "P 0.000 7.636 4.182", "Nb 0.000 -0.001 5.832", "Nb 1.670 8.585 5.847", "P 0.000 4.774 5.852", "P 1.670 1.912 5.833", "Nb 1.670 5.723 7.542", "Nb 0.000 2.861 7.497", "P 1.670 -0.949 7.521", "P 0.000 7.636 7.557", "Nb 0.000 -0.001 9.107", "Nb 1.670 8.585 9.175", "P 0.000 4.774 9.191", "P 1.670 1.912 9.074", "Nb 0.000 5.723 11.399", "Nb 1.670 2.861 11.331", "P 0.000 -0.949 11.315", "P 1.670 7.636 11.432", "Nb 1.670 -0.001 12.964", "Nb 0.000 -2.862 13.009", "P 1.670 4.774 12.985", "P 0.000 1.912 12.949", "Nb 0.000 5.723 14.674", "Nb 1.670 2.861 14.659", "P 0.000 -0.949 14.654", "P 1.670 7.636 14.673", "Nb 1.670 -0.001 16.313", "Nb 0.000 -2.862 16.320", "P 1.670 4.774 16.331", "P 0.000 1.912 16.324", "Nb 0.000 5.723 18.000", "Nb 1.670 2.861 17.996", "P 0.000 -0.949 17.995", "P 1.670 -3.811 17.999", "Nb 1.670 -0.001 19.664", "Nb 0.000 -2.862 19.668", "P 1.670 4.774 19.668", "P 0.000 1.912 19.667", "Nb 0.000 5.723 21.336", "Nb 1.670 2.861 21.336", "P 0.000 -0.949 21.336", "P 1.670 -3.811 21.336"]}}, "free_path": {"highest_energy_mJ_per_m2": {"r2SCAN": 2201, "PBEsol": 2299, "RPBE": 2036, "LDA": 2350}, "agreement": "The methods agree on the sign. They span 314, or 14% of their mean size.", "its_share_of_the_vector": 0.42, "curve_r2SCAN": {"share_of_the_vector": [0.083, 0.167, 0.25, 0.333, 0.417, 0.5, 0.583, 0.667, 0.75, 0.833, 0.917], "energy_mJ_per_m2": [344, 1004, 1589, 1997, 2201, 2193, 2201, 1997, 1589, 1004, 344], "restoring_stress_GPa": [21.25, 23.37, 17.68, 11.0, 0.85, 0.0, -0.85, -11.0, -17.68, -23.37, -21.25], "expansion_along_the_normal_ang": [0.04, 0.14, 0.23, 0.28, 0.27, 0.24, 0.27, 0.28, 0.23, 0.14, 0.04], "move_to_the_side_ang": [0.0, 0.0, 0.0, 0.0, 0.42, 0.53, 0.42, 0.0, 0.0, 0.0, 0.0], "shortest_distance_across_the_plane_ang": ["P–Nb 2.43", "P–Nb 2.41", "P–Nb 2.40", "P–Nb 2.40", "P–Nb 2.36", "P–Nb 2.33", "P–Nb 2.36", "P–Nb 2.40", "P–Nb 2.40", "P–Nb 2.41", "P–Nb 2.43"]}, "at_the_highest_point_r2SCAN": {"on_the_coarser_mesh_mJ_per_m2": 2195, "nearest_inequivalent_atoms": [{"element": "P", "height_ang": -0.96, "neighbours_ang": "1 Nb at 2.355, 1 Nb at 2.404, 2 Nb at 2.617, 2 P at 2.985", "bader_charge_e": -1.11}, {"element": "Nb", "height_ang": -0.92, "neighbours_ang": "1 P at 2.416, 2 P at 2.460, 2 P at 2.529", "bader_charge_e": 1.25}, {"element": "Nb", "height_ang": -0.73, "neighbours_ang": "1 P at 2.495, 1 P at 2.523, 1 P at 2.556, 2 P at 2.595, 1 P at 2.897", "bader_charge_e": 1.31}, {"element": "P", "height_ang": 0.99, "neighbours_ang": "1 Nb at 2.416, 1 Nb at 2.499, 3 Nb at 2.556, 1 Nb at 2.897", "bader_charge_e": -1.35}, {"element": "P", "height_ang": 1.1, "neighbours_ang": "2 Nb at 2.479, 1 Nb at 2.495, 2 Nb at 2.513", "bader_charge_e": -1.2}, {"element": "Nb", "height_ang": 1.15, "neighbours_ang": "1 P at 2.439, 1 P at 2.486, 2 P at 2.491", "bader_charge_e": 1.16}], "cell_ang": [[3.34, 0.0, 0.0], [0.0, 11.447, 0.0], [0.278, 5.301, 21.977]], "atoms_ang": ["Nb 1.670 5.474 1.037", "Nb 3.340 2.614 1.032", "P 1.670 10.230 1.053", "P 3.340 7.380 1.047", "Nb 3.340 11.169 2.729", "Nb 1.670 8.307 2.727", "P 3.340 4.544 2.710", "P 1.670 1.645 2.685", "Nb 1.670 5.488 4.405", "Nb 3.340 2.612 4.343", "P 1.670 10.177 4.389", "P 3.340 7.387 4.436", "Nb 3.340 11.116 6.040", "Nb 1.670 8.290 6.158", "P 3.340 4.562 6.083", "P 1.670 1.559 5.890", "Nb 1.670 5.408 7.858", "Nb 3.340 2.495 7.487", "P 1.670 10.243 7.752", "P 3.340 7.374 7.910", "Nb 3.340 11.233 9.373", "Nb 1.670 8.482 9.559", "P 3.340 4.036 9.332", "P 1.670 13.020 9.101", "Nb 0.278 4.975 11.475", "Nb 1.948 13.656 11.439", "P 0.278 9.769 11.274", "P 1.948 6.805 11.385", "Nb 1.948 10.766 12.932", "Nb 0.278 7.887 12.920", "P 1.948 4.075 13.082", "P 0.278 12.700 13.021", "Nb 0.278 5.055 14.721", "Nb 1.948 13.619 14.726", "P 0.278 9.823 14.620", "P 1.948 6.971 14.645", "Nb 1.948 10.760 16.304", "Nb 0.278 7.917 16.305", "P 1.948 4.099 16.371", "P 0.278 12.668 16.373", "Nb 0.278 5.055 18.031", "Nb 1.948 13.628 18.031", "P 0.278 9.821 17.990", "P 1.948 6.970 17.995", "Nb 1.948 10.767 19.667", "Nb 0.278 7.913 19.668", "P 1.948 15.549 19.692", "P 0.278 12.678 19.692", "Nb 0.278 5.045 21.365", "Nb 1.948 13.629 21.358", "P 0.278 9.824 21.341", "P 1.948 6.962 21.343"]}}, "perfect_crystal_r2SCAN": {"space_group": "I4_1md (109)", "unstrained_cell_to_which_the_indices_refer": {"a_ang": 3.34, "b_ang": 3.34, "c_ang": 11.447, "alpha": 90.0, "beta": 90.0, "gamma": 90.0}, "bulk_modulus_at_fixed_shape_and_sites_GPa": 197, "atoms": [{"element": "Nb", "neighbours_ang": "2 P at 2.539, 4 P at 2.545", "bader_charge_e": 1.24}, {"element": "P", "neighbours_ang": "2 Nb at 2.539, 4 Nb at 2.545", "bader_charge_e": -1.24}]}, "run_times": ["r²SCAN relaxation of the perfect crystal, in the DFT code (4 atoms): 102 s on 8 vCPUs (AMD EPYC).", "a search of paths of slip on the learned potential PET-MAD (32 atoms): 41 s on 16 vCPUs (Intel Xeon).", "r²SCAN single points of the perfect crystal, in the DFT code (52 atoms): 507 s on 8 vCPUs (AMD EPYC).", "r²SCAN relaxations and single points along a slip, in the DFT code, 18 runs (52 atoms): 241 to 1,645 s each on 16 vCPUs (AMD EPYC, AMD EPYC 9755, Intel Xeon).", "PBEsol search for the perfect crystal's volume, in the DFT code (4 atoms): 41 s on 8 vCPUs (AMD EPYC).", "PBEsol single points on r²SCAN's structures, in the DFT code (52 atoms): 417 s on 16 vCPUs (Intel Xeon).", "RPBE search for the perfect crystal's volume, in the DFT code (4 atoms): 40 s on 8 vCPUs (AMD EPYC).", "RPBE single points on r²SCAN's structures, in the DFT code (52 atoms): 383 s on 16 vCPUs (Intel Xeon).", "LDA search for the perfect crystal's volume, in the DFT code (4 atoms): 32 s on 8 vCPUs (AMD EPYC).", "LDA single points on r²SCAN's structures, in the DFT code (52 atoms): 599 s on 16 vCPUs (Intel Xeon)."]}